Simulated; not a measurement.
{"formula": "LaMoO4F", "space_group": "C2/m", "property": "band gap", "method": {"name": "HSE06, without phonons or spin–orbit coupling, but for the values that name the coupling", "program": "dft"}, "notes": ["Coordinates of k are in the reciprocal axes of the conventional cell."], "caution": "The crystal's structure or ground state is in some doubt; see the notes after the results.", "structure": {"cell": {"a": 9.981, "b": 7.666, "c": 7.152, "beta": 107.79}, "sites": [["La", "4i", 0.2054, 0, 0.11], ["Mo", "4i", 0.3502, 0, 0.7251], ["F", "4i", 0.0127, 0, 0.8248], ["O", "4i", 0.268, 0, 0.4719], ["O", "4i", 0.467, 0, 0.2238], ["O", "8j", 0.2036, 0.3195, 0.1574]], "relaxed_in": "r²SCAN", "starting_structure": "a guess, made by putting other elements into a known structure and scaling its cell"}, "values": {"band_gap_eV": 5.32, "gap_type": "indirect", "valence_top_at": "Γ", "conduction_bottom_at": "zone-boundary point k = (0, 0, 0.5)", "least_direct_gap_eV": 5.41, "least_direct_gap_at": "zone-boundary point k = (0, 0, 0.5)", "band_gap_with_spin_orbit_eV": 5.32}, "ground_state": {"method": "r²SCAN", "program": "dft", "energy_above_hull_meV_per_atom": 29, "band_gap_eV": 4.24, "magnetic_order": "none"}, "notes_on_the_results": {"notes": ["Spin–orbit coupling doesn't change the gap in r²SCAN on this structure, and so is taken not to change HSE06's.", "The remaining notes are on the crystal's structure and ground state.", "The crystal's relaxation moved far from the starting structure.", "Another structure of this formula, one built by analogy with a form of SmMoO₄F, in space group P2_1/c, lies 19 meV per atom below the crystal."], "on_the_method": {"known_error": "In our tests on 35 oxides of early transition metals to which it gave over 4 eV, HSE06's gap was always wider than the measured one, mostly an edge of absorption, by 1.0 eV on average."}}, "run_times": {"this_property": ["HSE06 single point with band energies (14 atoms, 3×3×3 k-mesh, bands at 6 k-points): 15 s on 16 vCPUs (AMD EPYC).", "r²SCAN+SOC single point with band energies (14 atoms, 45 k-points, with a search for the band edges over many further k-points): 16 s on 16 vCPUs (AMD EPYC).", "Together these used 8.3 vCPU-minutes.", "Of these, the runs added for a study of the band edges with spin–orbit coupling (methods run: r²SCAN+SOC) used 4.3 vCPU-minutes.", "A calculation may also rest on runs that weren't added for it."]}}